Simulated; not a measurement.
{"material": "Fd-3m LiGa(111) on P-6m2 GaSe(0001)", "family": "metals on semiconductors and insulators", "design": {"substrate": "GaSe", "film": "LiGa", "fit": 1}, "method": "One abrupt interface between two stoichiometric slabs in vacuum, at 0 K, with the film strained to the substrate. Indices are on the axes of each space group's standard setting. Each crystal was relaxed beforehand in r²SCAN+rVV10 in VASP. The learned potential PET-MAD ranked its faces and endings, and with D3 chose the arrangement, and but for magnetic metals and some other magnets set the film's thinning and inner displacements and each slab's far face, which DFT holds as they are. r²SCAN+rVV10 in our DFT code (PAW, 480 eV, dipole correction) relaxed up to 6 Å on each side of the interface, and the same atoms of each slab alone, for up to three pairs of endings. The values are those of the pair with the highest work of separation less the cost of its two cuts, which is the potential's less what the bare slabs gain in DFT. Band edges are those of the unstrained bulk crystals in HSE06, plus any spin–orbit shift from r²SCAN in VASP, lined up by the atoms' potentials in each slab's middle, and followed to the interface along any field there.", "check_against_measurements": {"summary": "The barriers were compared with published measurements on 249 pairs, whatever face was measured and with a pair's two barriers related by its measured gap, and were 0.45 eV off for electrons and 0.53 for holes (root mean square), with the largest misses on wide gaps. Their differences between two substrates under one metal beat predicting none, though for electrons only narrowly without the gaps of over 5 eV, but those between two metals on one substrate didn't: they were 0.44 eV off against 0.38, though 70% of those measured at 0.2 eV or more had the right sign. The works were compared with those of 62 pairs, mostly from liquid drops on ceramics or glass and then raised by 28% (the median by which the solid metals' calculated surface energies exceed their liquids' measured surface tensions), and were 0.76 J/m² too high on average, most of all on nitrides, SiC and diamond, and their differences were worse than predicting none (1.04 against 0.54 J/m²). The dipole is unchecked. Where two metals' barriers were calculated to differ by 0.65 eV or more, the measured difference was typically a third of that, so a ranking of metals is the calculation's, and may not hold in real contacts. The 25 electron barriers that were calculated at 0.6 eV or less, with 1.5 eV or more for holes, were 0.5 eV too low on average. About a fifth of the library was added after this comparison: most of its magnets, ordered alloys and semimetals, every crystal of over 24 atoms, and those with Pr, Nd or a noble gas. Eleven electron barriers with those metals, seven of them Cr's, were then 0.77 eV off, or 0.43 without Cr on BN, which was 2.2 eV too low. Three more were stopped unfinished.", "properties": {"electron barrier": {"bar": "missed, with an error in a change of substrate of 0.63 eV, against a bar of 0.40 and 1.31 for predicting no change", "least_change_taken_as_resolved": "0.65 eV"}, "hole barrier": {"bar": "missed, with an error in a change of substrate of 0.80 eV, against a bar of 0.40 and 1.71 for predicting no change", "least_change_taken_as_resolved": "0.8 eV"}}, "failed": {"a barrier's change between two metals on one substrate": "an error of 0.44 eV, against a bar of 0.40 and 0.38 for predicting no change", "work of separation": "an error in a change of 1.04 J/m², against a bar of 0.45 and 0.54 for predicting no change"}}, "known_limit": "Against measurements of liquid metals on crystals with a gap, this method's works of separation did worse than predicting no change. They are those of ideal, clean faces, and can be many times the measured ones, above all on diamond, SiC and nitrides.", "warnings": ["Nothing tests how far the two crystals would react in time, or whether this interface could be grown. Other faces, endings or oxygen contents can give very different values."], "caution": "Some of these results are doubtful; see the notes after them.", "substrate": {"formula": "GaSe", "space_group": "P-6m2", "lattice_lengths_A": [3.76, 3.76, 16.028], "face": "(0001)", "cells_in_the_ending": 1, "outer_planes_before_relaxing": "Se, Ga at 1.2 Å", "on_the_relaxed_bare_face": "each element's outermost atom lies at a depth of 0.0 Å for Se and 1.2 Å for Ga", "hse06_gap_eV": 1.78, "r2scan_rvv10_gap_without_spin_orbit_coupling_eV": 1.39, "spin_orbit_coupling_included": true, "bare_ionisation_energy_eV": 5.43, "bare_electron_affinity_eV": 3.65}, "film": {"formula": "LiGa", "space_group": "Fd-3m", "lattice_lengths_A": [6.139, 6.139, 6.139], "face": "(111)", "cells_in_the_ending": 1, "outer_planes_before_relaxing": "Li, Ga at 0.9 Å, Ga at 1.8 Å, Li at 2.7 Å", "on_the_relaxed_bare_face": "each element's outermost atom lies at a depth of 0.0 Å for Li and 1.1 Å for Ga", "note": "The lattice lengths are the unstrained crystal's, and the bare levels the strained film's.", "bare_work_function_eV": 3.15}, "fit": "3 cells of LiGa(111) on 4 of GaSe(0001), with [11-2] along [11-20], in 49.0 Å² and 112 atoms; the film is strained by +0.0% and +0.0% in the plane and +0.2% along its normal", "values": {"electron_barrier_eV": 0.1, "hole_barrier_eV": 1.68, "work_of_separation_J_per_m2": 0.35, "shortest_distance_across_A": 2.7, "interface_dipole_eV": -0.61}, "standard_errors": {"electron_barrier_eV": 0.2, "hole_barrier_eV": 0.2, "interface_dipole_eV": 0.2, "shortest_distance_across_A": 0.01}, "definitions": {"electron_barrier_eV": "The substrate's conduction edge less the Fermi level.", "hole_barrier_eV": "The Fermi level less the substrate's valence edge.", "work_of_separation_J_per_m2": "The energy to part the interface into two relaxed slabs, with the film still strained.", "shortest_distance_across_A": "The shortest distance between an atom of the substrate and one of the film.", "interface_dipole_eV": "How far joining raises the film's levels against the substrate's, from where a common vacuum level puts them.", "standard_errors": "Rough allowances for tied endings, a field in a slab, charge in r²SCAN's bands or a semimetal's gap on the k-mesh. They aren't statistical, and leave out the method's own error."}, "search": ["the learned potential PET-MAD, with D3's dispersion, relaxed 32 placings of 2 pairs of endings, and has a work of separation of 0.49 J/m² for this one", "GaSe ends, before relaxing and in one cell of its face, in Se, Ga at 1.2 Å", "LiGa ends, before relaxing and in one cell of its face, in Li, Ga at 0.9 Å, Ga at 1.8 Å, Li at 2.7 Å"], "other_endings": ["in the same DFT with GaSe ending in another arrangement of the same planes, which ranks 0.00 J/m² behind: electron barrier 0.12 eV, hole barrier 1.66 eV, dipole −0.61 eV and work of separation 0.34 J/m², with a bare ionisation energy of 5.41 eV for GaSe and Li–Se nearest across (its joined cell's furthest atom, of Li, moved 0.38 Å; less sure, for charge in r²SCAN's own bands)", "another pair of endings ties with the first, in this ranking or in the potential's alone, so its values could have come first"], "bonding": "shortest distance across 2.70 Å (Li–Se, the film's atom first); contacts within 1.17 times their covalent radii and 0.7 Å of both atoms' shortest: Li–Se 6.1 per nm² at 2.70–2.77 Å", "structure": {"cell_A": [[7.52, 0.0, 0.0], [-3.76, 6.512, 0.0], [0.0, 0.0, 60.48]], "symbols": "Se Ga Ga Se Se Ga Ga Se Se Ga Ga Se Se Ga Ga Se Se Ga Ga Se Se Ga Ga Se Se Ga Ga Se Se Ga Ga Se Se Ga Ga Se Se Ga Ga Se Se Ga Ga Se Se Ga Ga Se Se Ga Ga Se Se Ga Ga Se Se Ga Ga Se Se Ga Ga Se Li Ga Ga Li Li Ga Ga Li Li Ga Ga Li Li Ga Ga Li Li Ga Ga Li Li Ga Ga Li Li Ga Ga Li Li Ga Ga Li Li Ga Ga Li Li Ga Ga Li Li Ga Ga Li Li Ga Ga Li", "substrate_atoms": 64, "positions_from_the_learned_potential_A": [[1.88, 1.09, 7.75], [7.52, 0.0, 8.91], [-3.76, 6.51, 11.35], [1.88, 1.09, 12.51], [0.0, 0.0, 15.78], [0.0, 2.17, 16.93], [0.0, 2.17, 19.37], [0.0, 0.0, 20.52], [1.88, 1.09, 23.79], [0.0, 0.0, 24.95], [0.0, 0.0, 27.38], [1.88, 1.09, 28.54], [0.0, 0.0, 31.81], [-0.0, 2.17, 32.95], [0.01, 2.16, 35.39], [-3.74, 6.51, 36.59], [-0.0, 4.34, 7.75], [5.64, 3.26, 8.91], [-1.88, 3.26, 11.35], [0.0, 4.34, 12.51], [-1.88, 3.26, 15.78], [-1.88, 5.43, 16.93], [-1.88, 5.43, 19.37], [-1.88, 3.26, 20.52], [0.0, 4.34, 23.79], [-1.88, 3.26, 24.95], [-1.88, 3.26, 27.38], [0.0, 4.34, 28.54], [-1.88, 3.26, 31.81], [-1.88, 5.42, 32.94], [-1.87, 5.43, 35.39], [-1.87, 3.24, 36.59], [5.64, 1.09, 7.75], [3.76, 0.0, 8.91], [0.0, 6.51, 11.35], [5.64, 1.09, 12.51], [3.76, -0.0, 15.78], [3.76, 2.17, 16.93], [3.76, 2.17, 19.37], [3.76, -0.0, 20.52], [5.64, 1.09, 23.79], [3.76, -0.0, 24.95], [3.76, -0.0, 27.38], [5.64, 1.09, 28.54], [3.76, -0.0, 31.81], [3.75, 2.17, 32.94], [3.78, 2.16, 35.39], [3.77, 0.0, 36.6], [3.76, 4.34, 7.75], [1.88, 3.26, 8.91], [1.88, 3.26, 11.35], [3.76, 4.34, 12.51], [1.88, 3.26, 15.78], [1.88, 5.43, 16.93], [1.88, 5.43, 19.37], [1.88, 3.26, 20.52], [3.76, 4.34, 23.79], [1.88, 3.26, 24.95], [1.88, 3.26, 27.38], [3.76, 4.34, 28.54], [1.88, 3.26, 31.81], [1.88, 5.43, 32.94], [1.88, 5.43, 35.39], [1.88, 3.26, 36.58], [5.07, 2.0, 52.73], [2.57, 2.0, 51.69], [0.06, 6.34, 50.98], [5.07, 2.0, 50.0], [2.56, 2.0, 49.05], [0.06, 6.34, 48.17], [5.07, 2.0, 47.28], [2.56, 2.0, 46.4], [0.06, 6.34, 45.51], [5.07, 2.0, 44.62], [2.56, 2.0, 43.72], [0.05, 6.34, 42.96], [5.07, 1.99, 41.86], [2.56, 2.01, 40.88], [0.06, 6.35, 40.35], [-2.57, 6.36, 39.0], [1.31, 4.17, 52.73], [-1.19, 4.17, 51.69], [0.06, 2.0, 50.98], [1.31, 4.17, 50.0], [-1.2, 4.17, 49.05], [0.06, 2.0, 48.17], [1.31, 4.17, 47.28], [-1.19, 4.17, 46.4], [0.06, 2.0, 45.51], [1.31, 4.17, 44.62], [-1.2, 4.17, 43.73], [0.05, 2.01, 42.91], [1.31, 4.17, 41.88], [-1.2, 4.17, 40.9], [0.05, 2.01, 40.28], [5.13, 2.14, 38.99], [-2.45, 6.34, 52.73], [2.57, 6.34, 51.69], [3.82, 4.17, 50.98], [-2.45, 6.34, 50.0], [2.56, 6.34, 49.05], [3.82, 4.17, 48.17], [-2.45, 6.34, 47.28], [2.56, 6.34, 46.4], [3.82, 4.17, 45.51], [-2.45, 6.34, 44.62], [2.56, 6.34, 43.72], [3.82, 4.17, 42.9], [-2.46, 6.35, 41.87], [2.57, 6.34, 40.88], [3.82, 4.18, 40.26], [1.37, 4.06, 39.04]], "relaxed_positions_A": [[1.88, 1.09, 7.75], [7.52, 0.0, 8.91], [-3.76, 6.51, 11.35], [1.88, 1.09, 12.51], [0.0, 0.0, 15.78], [0.0, 2.17, 16.93], [0.0, 2.17, 19.37], [0.0, 0.0, 20.52], [1.88, 1.09, 23.79], [0.0, 0.0, 24.95], [0.0, 0.0, 27.38], [1.88, 1.09, 28.54], [0.0, 0.0, 31.81], [0.0, 2.17, 32.96], [-0.0, 2.16, 35.39], [-3.74, 6.51, 36.56], [-0.0, 4.34, 7.75], [5.64, 3.26, 8.91], [-1.88, 3.26, 11.35], [0.0, 4.34, 12.51], [-1.88, 3.26, 15.78], [-1.88, 5.43, 16.93], [-1.88, 5.43, 19.37], [-1.88, 3.26, 20.52], [0.0, 4.34, 23.79], [-1.88, 3.26, 24.95], [-1.88, 3.26, 27.38], [0.0, 4.34, 28.54], [-1.88, 3.26, 31.81], [-1.88, 5.42, 32.95], [-1.88, 5.42, 35.38], [-1.89, 3.23, 36.56], [5.64, 1.09, 7.75], [3.76, 0.0, 8.91], [0.0, 6.51, 11.35], [5.64, 1.09, 12.51], [3.76, 0.0, 15.78], [3.76, 2.17, 16.93], [3.76, 2.17, 19.37], [3.76, 0.0, 20.52], [5.64, 1.09, 23.79], [3.76, 0.0, 24.95], [3.76, 0.0, 27.38], [5.64, 1.09, 28.54], [3.76, 0.0, 31.81], [3.76, 2.18, 32.95], [3.76, 2.16, 35.38], [3.76, -0.0, 36.58], [3.76, 4.34, 7.75], [1.88, 3.26, 8.91], [1.88, 3.26, 11.35], [3.76, 4.34, 12.51], [1.88, 3.26, 15.78], [1.88, 5.43, 16.93], [1.88, 5.43, 19.37], [1.88, 3.26, 20.52], [3.76, 4.34, 23.79], [1.88, 3.26, 24.95], [1.88, 3.26, 27.38], [3.76, 4.34, 28.54], [1.88, 3.26, 31.81], [1.89, 5.43, 32.95], [1.88, 5.42, 35.38], [1.87, 3.26, 36.55], [5.07, 2.01, 52.83], [2.56, 2.01, 51.78], [0.06, 6.35, 51.07], [5.07, 2.01, 50.09], [2.56, 2.01, 49.14], [0.05, 6.35, 48.26], [5.07, 2.01, 47.38], [2.56, 2.01, 46.49], [0.05, 6.35, 45.6], [5.07, 2.01, 44.71], [2.56, 2.0, 43.8], [0.05, 6.35, 42.96], [5.07, 2.01, 41.9], [2.56, 2.01, 40.91], [0.05, 6.35, 40.28], [-2.56, 6.37, 39.05], [1.31, 4.18, 52.83], [-1.2, 4.18, 51.78], [0.06, 2.01, 51.07], [1.31, 4.18, 50.09], [-1.2, 4.18, 49.14], [0.05, 2.01, 48.26], [1.31, 4.18, 47.38], [-1.2, 4.18, 46.49], [0.05, 2.01, 45.6], [1.31, 4.18, 44.71], [-1.2, 4.18, 43.8], [0.05, 2.01, 42.94], [1.31, 4.18, 41.91], [-1.2, 4.18, 40.92], [0.05, 2.01, 40.26], [5.12, 2.11, 39.04], [-2.45, 6.35, 52.83], [2.56, 6.35, 51.78], [3.82, 4.18, 51.07], [-2.45, 6.35, 50.09], [2.56, 6.35, 49.14], [3.81, 4.18, 48.26], [-2.45, 6.35, 47.38], [2.56, 6.35, 46.49], [3.81, 4.18, 45.6], [-2.45, 6.35, 44.71], [2.56, 6.34, 43.8], [3.82, 4.18, 42.94], [-2.46, 6.35, 41.9], [2.56, 6.35, 40.91], [3.82, 4.18, 40.26], [1.36, 4.1, 39.06]], "largest_force_eV_per_A": 0.012}, "notes_on_the_results": {"warnings": ["The Fermi level has reached r²SCAN's own conduction band, whose carriers hold it back, so the barriers are less sure. The edges are read just behind the relaxed atoms."]}, "run_times": ["structure search with the learned potential PET-MAD and D3 (112 atoms): 83 s on 16 vCPUs (AMD EPYC).", "r²SCAN+rVV10 potentials and edges of a bulk crystal in our DFT code (8 atoms): 5 s on 16 vCPUs (AMD EPYC).", "HSE06 band edges of a bulk crystal in our DFT code (8 atoms): 9 s on 16 vCPUs (AMD EPYC).", "r²SCAN+rVV10 relaxation of a slab in our DFT code, 5 runs (48 to 112 atoms): 81 to 1,162 s each on 16 vCPUs (AMD EPYC, Intel Xeon).", "r²SCAN+rVV10 single point of a slab in our DFT code, 2 runs (112 atoms): 190 to 231 s each on 60 vCPUs (AMD EPYC, Intel Xeon).", "r²SCAN+rVV10 single point of a slab in our DFT code, 3 runs (48 to 64 atoms): 75 to 113 s each on 16 vCPUs (AMD EPYC, Intel Xeon)."]}